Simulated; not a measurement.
{"material": "Pm-3m NiAl(111) on Cmcm AgCuS(100)", "family": "metals on semiconductors and insulators", "design": {"substrate": "AgCuS", "film": "NiAl", "fit": 1}, "method": "One abrupt interface between two stoichiometric slabs in vacuum, at 0 K, with the film strained to the substrate. Indices are on the axes of each space group's standard setting. Each crystal was relaxed beforehand in r²SCAN+rVV10 in VASP. The learned potential PET-MAD ranked its faces and endings, and with D3 chose the arrangement, and but for magnetic metals and some other magnets set the film's thinning and inner displacements and each slab's far face, which DFT holds as they are. r²SCAN+rVV10 in our DFT code (PAW, 480 eV, dipole correction) relaxed up to 6 Å on each side of the interface, and the same atoms of each slab alone, for up to three pairs of endings. The values are those of the pair with the highest work of separation less the cost of its two cuts, which is the potential's less what the bare slabs gain in DFT. Band edges are those of the unstrained bulk crystals in HSE06, plus any spin–orbit shift from r²SCAN in VASP, lined up by the atoms' potentials in each slab's middle, and followed to the interface along any field there.", "check_against_measurements": {"summary": "The barriers were compared with published measurements on 249 pairs, whatever face was measured and with a pair's two barriers related by its measured gap, and were 0.45 eV off for electrons and 0.53 for holes (root mean square), with the largest misses on wide gaps. Their differences between two substrates under one metal beat predicting none, though for electrons only narrowly without the gaps of over 5 eV, but those between two metals on one substrate didn't: they were 0.44 eV off against 0.38, though 70% of those measured at 0.2 eV or more had the right sign. The works were compared with those of 62 pairs, mostly from liquid drops on ceramics or glass and then raised by 28% (the median by which the solid metals' calculated surface energies exceed their liquids' measured surface tensions), and were 0.76 J/m² too high on average, most of all on nitrides, SiC and diamond, and their differences were worse than predicting none (1.04 against 0.54 J/m²). The dipole is unchecked. Where two metals' barriers were calculated to differ by 0.65 eV or more, the measured difference was typically a third of that, so a ranking of metals is the calculation's, and may not hold in real contacts. The 25 electron barriers that were calculated at 0.6 eV or less, with 1.5 eV or more for holes, were 0.5 eV too low on average. About a fifth of the library was added after this comparison: most of its magnets, ordered alloys and semimetals, every crystal of over 24 atoms, and those with Pr, Nd or a noble gas. Eleven electron barriers with those metals, seven of them Cr's, were then 0.77 eV off, or 0.43 without Cr on BN, which was 2.2 eV too low. Three more were stopped unfinished.", "properties": {"electron barrier": {"bar": "missed, with an error in a change of substrate of 0.63 eV, against a bar of 0.40 and 1.31 for predicting no change", "least_change_taken_as_resolved": "0.65 eV"}, "hole barrier": {"bar": "missed, with an error in a change of substrate of 0.80 eV, against a bar of 0.40 and 1.71 for predicting no change", "least_change_taken_as_resolved": "0.8 eV"}}, "failed": {"a barrier's change between two metals on one substrate": "an error of 0.44 eV, against a bar of 0.40 and 0.38 for predicting no change", "work of separation": "an error in a change of 1.04 J/m², against a bar of 0.45 and 0.54 for predicting no change"}}, "known_limit": "Against measurements of liquid metals on crystals with a gap, this method's works of separation did worse than predicting no change. They are those of ideal, clean faces, and can be many times the measured ones, above all on diamond, SiC and nitrides.", "warnings": ["Nothing tests how far the two crystals would react in time, or whether this interface could be grown. Other faces, endings or oxygen contents can give very different values."], "caution": "Some of these results are doubtful; see the notes after them.", "substrate": {"formula": "AgCuS", "space_group": "Cmcm", "lattice_lengths_A": [3.934, 6.718, 8.112], "face": "(100)", "cells_in_the_ending": 1, "outer_planes_before_relaxing": "Ag₂Cu₂S₂, Ag₂Cu₂S₂ at 2.0 Å", "on_the_relaxed_bare_face": "each element's outermost atom lies at a depth of 0.0 Å for S, 0.6 Å for Ag and 1.0 Å for Cu", "hse06_gap_eV": 1.13, "r2scan_rvv10_gap_without_spin_orbit_coupling_eV": 0.47, "spin_orbit_coupling_included": true, "bare_ionisation_energy_eV": 5.39, "bare_electron_affinity_eV": 4.26}, "film": {"formula": "NiAl", "space_group": "Pm-3m", "lattice_lengths_A": [2.857, 2.857, 2.857], "face": "(111)", "cells_in_the_ending": 1, "outer_planes_before_relaxing": "Ni, Al at 0.8 Å, Ni at 1.6 Å, Al at 2.5 Å", "on_the_relaxed_bare_face": "each element's outermost atom lies at a depth of 0.0 Å for Ni and 0.5 Å for Al", "note": "The lattice lengths are the unstrained crystal's, and the bare levels the strained film's.", "bare_work_function_eV": 4.45}, "fit": "4 cells of NiAl(111) on 1 of AgCuS(100), with [1-21] along [010], in 54.5 Å² and 128 atoms; the film is strained by +0.4% and −4.0% in the plane and +1.0% along its normal", "values": {"electron_barrier_eV": 0.61, "hole_barrier_eV": 0.52, "work_of_separation_J_per_m2": 2.09, "shortest_distance_across_A": 2.2, "interface_dipole_eV": -0.41}, "standard_errors": {"electron_barrier_eV": 0.2, "hole_barrier_eV": 0.2, "interface_dipole_eV": 0.2}, "definitions": {"electron_barrier_eV": "The substrate's conduction edge less the Fermi level.", "hole_barrier_eV": "The Fermi level less the substrate's valence edge.", "work_of_separation_J_per_m2": "The energy to part the interface into two relaxed slabs, with the film still strained.", "shortest_distance_across_A": "The shortest distance between an atom of the substrate and one of the film.", "interface_dipole_eV": "How far joining raises the film's levels against the substrate's, from where a common vacuum level puts them.", "standard_errors": "Rough allowances for tied endings, a field in a slab, charge in r²SCAN's bands or a semimetal's gap on the k-mesh. They aren't statistical, and leave out the method's own error."}, "search": ["the learned potential PET-MAD, with D3's dispersion, relaxed 32 placings of 2 pairs of endings, and has a work of separation of 2.33 J/m² for this one", "AgCuS ends, before relaxing and in one cell of its face, in Ag₂Cu₂S₂, Ag₂Cu₂S₂ at 2.0 Å", "NiAl ends, before relaxing and in one cell of its face, in Ni, Al at 0.8 Å, Ni at 1.6 Å, Al at 2.5 Å"], "other_endings": ["in the same DFT with NiAl ending in Al, Ni at 0.8 Å, Al at 1.6 Å, Ni at 2.5 Å, which ranks 0.24 J/m² behind: electron barrier 0.33 eV, hole barrier 0.80 eV, dipole −0.26 eV and work of separation 1.86 J/m², with a bare work function of 4.32 eV for NiAl and Al–S nearest across (its joined cell's furthest atom, of Ag, moved 2.59 Å; less sure, for a rearranged joined cell and the start of a reaction or of mixing)"], "bonding": "shortest distance across 2.20 Å (Ni–S, the film's atom first); contacts within 1.17 times their covalent radii and 0.7 Å of both atoms' shortest: Ni–S 3.7 per nm² at 2.20–2.66 Å, Ni–Cu 14.7 per nm² at 2.40–2.63 Å, Ni–Ag 18.3 per nm² at 2.53–3.11 Å, Al–S 1.8 per nm² at 2.55 Å, Al–Cu 9.2 per nm² at 2.61–2.89 Å, Al–Ag 9.2 per nm² at 2.79–2.99 Å", "structure": {"cell_A": [[6.718, 0.0, 0.0], [0.0, 8.112, 0.0], [0.0, 0.0, 48.0]], "symbols": "Ag Ag Cu Cu S S Ag Ag Cu Cu S S Ag Ag Cu Cu S S Ag Ag Cu Cu S S Ag Ag Cu Cu S S Ag Ag Cu Cu S S Ag Ag Cu Cu S S Ag Ag Cu Cu S S Ag Ag Cu Cu S S Ag Ag Cu Cu S S Ag Ag Cu Cu S S Ag Ag Cu Cu S S Al Ni Al Ni Al Ni Al Ni Al Ni Al Ni Al Ni Al Ni Al Ni Al Ni Al Ni Al Ni Al Ni Al Ni Al Ni Al Ni Al Ni Al Ni Al Ni Al Ni Al Ni Al Ni Al Ni Al Ni Al Ni Al Ni Al Ni Al Ni", "substrate_atoms": 72, "positions_from_the_learned_potential_A": [[3.38, 4.06, 7.58], [3.35, 8.11, 7.61], [0.24, 6.07, 8.01], [6.48, 2.03, 8.02], [2.16, 6.08, 7.05], [4.56, 2.02, 7.07], [6.67, 4.05, 9.68], [0.05, 8.1, 9.66], [2.53, 6.08, 9.26], [4.18, 2.03, 9.27], [5.28, 6.11, 9.38], [1.44, 2.05, 9.39], [3.36, 4.06, 11.21], [3.37, 8.11, 11.18], [6.36, 6.09, 11.38], [0.34, 2.03, 11.39], [1.97, 6.09, 11.41], [4.74, 2.03, 11.41], [0.0, 4.06, 13.35], [0.0, 0.0, 13.35], [3.08, 6.08, 13.35], [3.64, 2.03, 13.35], [5.36, 6.08, 13.35], [1.36, 2.03, 13.35], [3.36, 4.06, 15.32], [3.36, 0.0, 15.32], [6.44, 6.08, 15.32], [0.28, 2.03, 15.32], [2.0, 6.08, 15.32], [4.72, 2.03, 15.32], [0.0, 4.06, 17.28], [0.0, 0.0, 17.28], [3.08, 6.08, 17.28], [3.64, 2.03, 17.28], [5.36, 6.08, 17.28], [1.36, 2.03, 17.28], [3.36, 4.06, 19.25], [3.36, 0.0, 19.25], [6.44, 6.08, 19.25], [0.28, 2.03, 19.25], [2.0, 6.08, 19.25], [4.72, 2.03, 19.25], [0.0, 4.06, 21.22], [0.0, 0.0, 21.22], [3.08, 6.08, 21.22], [3.64, 2.03, 21.22], [5.36, 6.08, 21.22], [1.36, 2.03, 21.22], [3.36, 4.06, 23.19], [3.36, 0.0, 23.19], [6.44, 6.08, 23.19], [0.28, 2.03, 23.19], [2.0, 6.08, 23.19], [4.72, 2.03, 23.19], [0.69, 4.17, 25.01], [6.09, 0.1, 25.0], [3.06, 6.03, 25.21], [3.72, 1.93, 25.23], [5.33, 5.82, 25.09], [1.46, 1.74, 25.0], [4.02, 4.59, 27.55], [2.69, 0.59, 27.74], [6.67, 6.18, 26.8], [0.11, 2.06, 26.71], [2.11, 6.36, 27.21], [4.7, 2.2, 27.21], [6.65, 4.68, 29.12], [0.11, 0.75, 29.07], [3.18, 6.57, 29.33], [3.54, 2.59, 29.31], [5.35, 6.9, 28.59], [1.53, 3.0, 28.19], [5.29, 2.63, 40.95], [4.18, 0.6, 40.1], [6.44, 0.6, 39.39], [5.33, 2.63, 38.47], [4.24, 0.6, 37.66], [6.5, 0.6, 36.84], [5.41, 2.63, 36.0], [4.32, 0.6, 35.17], [6.59, 0.61, 34.34], [5.49, 2.62, 33.5], [4.4, 0.61, 32.68], [6.69, 0.61, 31.85], [5.56, 2.61, 30.93], [4.49, 0.52, 30.31], [5.29, 6.69, 40.95], [4.18, 4.66, 40.1], [6.44, 4.66, 39.39], [5.33, 6.69, 38.47], [4.24, 4.66, 37.66], [6.5, 4.66, 36.84], [5.41, 6.69, 36.0], [4.31, 4.65, 35.19], [6.58, 4.65, 34.36], [5.48, 6.69, 33.56], [4.38, 4.65, 32.75], [6.65, 4.64, 31.89], [5.53, 6.65, 31.06], [4.43, 4.64, 30.44], [1.93, 4.66, 40.95], [0.82, 2.63, 40.1], [3.08, 2.63, 39.39], [1.97, 4.66, 38.47], [0.88, 2.63, 37.66], [3.15, 2.63, 36.84], [2.05, 4.66, 36.0], [0.96, 2.62, 35.18], [3.23, 2.63, 34.33], [2.12, 4.67, 33.53], [1.04, 2.63, 32.71], [3.31, 2.62, 31.84], [2.18, 4.7, 30.98], [1.15, 2.68, 30.34], [1.93, 0.6, 40.95], [0.82, 6.69, 40.1], [3.08, 6.69, 39.39], [1.97, 0.6, 38.47], [0.88, 6.69, 37.66], [3.15, 6.69, 36.84], [2.05, 0.6, 36.0], [0.95, 6.68, 35.19], [3.22, 6.69, 34.36], [2.15, 0.6, 33.5], [1.02, 6.69, 32.74], [3.29, 6.69, 31.88], [2.23, 0.62, 30.92], [1.07, 6.74, 30.43]], "relaxed_positions_A": [[3.38, 4.06, 7.58], [3.35, 8.11, 7.61], [0.24, 6.07, 8.01], [6.48, 2.03, 8.02], [2.16, 6.08, 7.05], [4.56, 2.02, 7.07], [6.67, 4.05, 9.68], [0.05, 8.1, 9.66], [2.53, 6.08, 9.26], [4.18, 2.03, 9.27], [5.28, 6.11, 9.38], [1.44, 2.05, 9.39], [3.36, 4.06, 11.21], [3.37, 8.11, 11.18], [6.36, 6.09, 11.38], [0.34, 2.03, 11.39], [1.97, 6.09, 11.41], [4.74, 2.03, 11.41], [0.0, 4.06, 13.35], [0.0, 0.0, 13.35], [3.08, 6.08, 13.35], [3.64, 2.03, 13.35], [5.36, 6.08, 13.35], [1.36, 2.03, 13.35], [3.36, 4.06, 15.32], [3.36, 0.0, 15.32], [6.44, 6.08, 15.32], [0.28, 2.03, 15.32], [2.0, 6.08, 15.32], [4.72, 2.03, 15.32], [0.0, 4.06, 17.28], [0.0, 0.0, 17.28], [3.08, 6.08, 17.28], [3.64, 2.03, 17.28], [5.36, 6.08, 17.28], [1.36, 2.03, 17.28], [3.36, 4.06, 19.25], [3.36, 0.0, 19.25], [6.44, 6.08, 19.25], [0.28, 2.03, 19.25], [2.0, 6.08, 19.25], [4.72, 2.03, 19.25], [0.0, 4.06, 21.22], [0.0, 0.0, 21.22], [3.08, 6.08, 21.22], [3.64, 2.03, 21.22], [5.36, 6.08, 21.22], [1.36, 2.03, 21.22], [3.36, 4.06, 23.19], [3.36, 0.0, 23.19], [6.44, 6.08, 23.19], [0.28, 2.03, 23.19], [2.0, 6.08, 23.19], [4.72, 2.03, 23.19], [0.74, 4.11, 25.03], [5.99, 0.07, 25.02], [3.09, 6.02, 25.19], [3.65, 1.95, 25.2], [5.36, 5.73, 25.07], [1.39, 1.65, 25.01], [4.02, 4.62, 27.59], [2.76, 0.59, 27.75], [6.7, 6.14, 26.78], [0.06, 1.99, 26.75], [2.13, 6.39, 27.17], [4.64, 2.25, 27.17], [6.64, 4.75, 29.18], [0.14, 0.71, 29.12], [3.21, 6.58, 29.34], [3.52, 2.61, 29.33], [5.36, 6.92, 28.52], [1.45, 3.02, 28.18], [5.31, 2.64, 41.01], [4.2, 0.61, 40.17], [6.46, 0.61, 39.46], [5.35, 2.64, 38.54], [4.26, 0.61, 37.73], [6.53, 0.61, 36.91], [5.43, 2.63, 36.07], [4.33, 0.6, 35.21], [6.59, 0.61, 34.39], [5.5, 2.63, 33.53], [4.4, 0.62, 32.72], [6.67, 0.6, 31.89], [5.55, 2.62, 30.97], [4.48, 0.53, 30.34], [5.31, 6.69, 41.01], [4.2, 4.67, 40.17], [6.46, 4.66, 39.46], [5.35, 6.69, 38.54], [4.26, 4.66, 37.73], [6.53, 4.66, 36.91], [5.43, 6.69, 36.07], [4.32, 4.66, 35.24], [6.58, 4.66, 34.41], [5.47, 6.7, 33.57], [4.37, 4.65, 32.79], [6.65, 4.67, 31.95], [5.54, 6.66, 31.05], [4.41, 4.65, 30.47], [1.95, 4.66, 41.01], [0.84, 2.64, 40.17], [3.1, 2.64, 39.46], [1.99, 4.66, 38.54], [0.9, 2.64, 37.73], [3.17, 2.63, 36.91], [2.07, 4.66, 36.07], [0.98, 2.63, 35.22], [3.24, 2.63, 34.38], [2.11, 4.66, 33.59], [1.04, 2.63, 32.73], [3.31, 2.64, 31.86], [2.17, 4.7, 31.03], [1.14, 2.69, 30.33], [1.95, 0.61, 41.01], [0.84, 6.69, 40.17], [3.1, 6.69, 39.46], [1.99, 0.61, 38.54], [0.9, 6.69, 37.73], [3.17, 6.69, 36.91], [2.07, 0.61, 36.07], [0.97, 6.69, 35.24], [3.22, 6.69, 34.4], [2.14, 0.6, 33.54], [1.02, 6.69, 32.8], [3.31, 6.7, 31.9], [2.23, 0.64, 30.97], [1.11, 6.74, 30.5]], "largest_force_eV_per_A": 0.026}, "notes_on_the_results": {"warnings": ["The Fermi level has reached r²SCAN's own valence band, whose carriers hold it back, so the barriers are less sure. The edges are read just behind the relaxed atoms.", "The joined cell has rearranged, moving an atom of S in AgCuS by 1.3 Å, and another search could end elsewhere."]}, "run_times": ["structure search with the learned potential PET-MAD and D3 (128 atoms): 399 s on 16 vCPUs (AMD EPYC).", "r²SCAN+rVV10 potentials and edges of a bulk crystal in our DFT code (6 atoms): 9 s on 16 vCPUs (AMD EPYC).", "HSE06 band edges of a bulk crystal in our DFT code (6 atoms): 13 s on 16 vCPUs (AMD EPYC).", "r²SCAN+rVV10 relaxation of a slab in our DFT code, 5 runs (56 to 128 atoms): 88 to 514 s each on 16 vCPUs (AMD EPYC).", "r²SCAN+rVV10 single point of a slab in our DFT code, 5 runs (56 to 128 atoms): 52 to 1,115 s each on 16 vCPUs (AMD EPYC, Intel Xeon)."]}